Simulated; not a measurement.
{"formula": "Y3PtIn5", "space_group": "P-62m", "property": "plasma frequency and Fermi velocity", "method": {"name": "r²SCAN", "program": "The DFT code and BoltzTraP2 26.3.1", "known_error": "In our tests on 28 metals, its plasma frequencies missed the measured ones by 13% in the median and were mostly too high, most of all in the magnets Fe and FeSn, at 1.7 and 2.6 times the measured."}, "notes": ["BoltzTraP2 interpolated the bands from 96 irreducible k-points. The sums over the Fermi surface are at 300 K, without spin–orbit coupling. The plasma frequency is Drude's, unscreened. All electrons are taken to have one mean free path λ, which isn't calculated. Correlations that make electrons heavier are left out."], "structure": {"cell": {"a": 7.481, "c": 4.464}, "sites": [["Y", "3f", 0.3968, 0, 0], ["Pt", "1a", 0, 0, 0], ["In", "2d", "1/3", "2/3", 0.5], ["In", "3g", 0.7592, 0, 0.5]], "relaxed_in": "r²SCAN", "starting_structure": "a guess, made by putting other elements into another crystal's structure, and relaxing or resizing it with learned potentials"}, "values": {"plasma_frequency_eV": 2.3, "rms_fermi_velocity_1e5_m_per_s": 4.22, "resistivity_times_mean_free_path_1e-16_ohm_m2": 41.3, "lowest_plasma_frequency_eV": 2.11, "highest_plasma_frequency_eV": 2.39, "resistivity_times_mean_free_path_along_best_axis_1e-16_ohm_m2": 40.3, "resistivity_times_mean_free_path_along_worst_axis_1e-16_ohm_m2": 43.6}, "ground_state": {"method": "r²SCAN", "program": "dft", "energy_above_hull_meV_per_atom": 0, "magnetic_order": "none"}, "notes_on_the_results": {"notes": ["The plasma frequency is 2.39 eV in the ab plane and 2.11 along c, with a root mean square of 2.30. On their own k-mesh, these sums have 0.27 states per eV and atom at the Fermi level.", "The resistivity times λ is 40.3 × 10⁻¹⁶ Ω m² in the ab plane and 43.6 along c, with a harmonic mean of 41.3."]}, "run_times": {"this_property": ["r²SCAN single point with band energies, 2 runs (9 atoms, 243 k-points): 23 s (bands at 48 k-points) and 36 s (bands at 96 k-points) on 4 vCPUs (AMD EPYC).", "r²SCAN single point with band energies (9 atoms, 243 k-points, bands at 320 k-points): 22 s on 16 vCPUs (AMD EPYC).", "BoltzTraP2, band interpolation and Boltzmann transport, 2 runs (9 atoms, 6 bands): 3 s (48 irreducible k-points) and 4 s (96 irreducible k-points) on 4 vCPUs (AMD EPYC).", "Together these used 10 vCPU-minutes."]}}